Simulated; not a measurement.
{"formula": "Lu3TaO7", "space_group": "P-1", "property": "orbital make-up of the electronic states", "method": {"name": "r²SCAN, with Löwdin's projections of the states", "program": "our DFT code", "known_error": "In our tests on 61 crystals, our DFT code and VASP agreed within 0.05 eV on a centre and 1 point on a share nine times in ten, but another choice of orbitals often changes a share by 10 to 60% of itself, and typically moves a centre by 0.1 eV, or by 0.3 for an early metal's d and 0.7 for a metal's p."}, "notes": ["Our DFT code projects the states on free atoms' orbitals, made orthogonal by Löwdin's method, and our own script averages over energy, so counts and shares are approximate.", "A shell's centre is the mean energy of the middle 80% of its filled states, over all its element's atoms, and its marks are the means around their 10% and 90% points. Its count includes its share of the bonds, so a formally empty shell has one too.", "What a shell has below the lowest energy that is counted, as in the 2s bands of N, O and F, is left out, so its count can be short.", "Energies are from the valence-band top, and states are counted down to −12 eV. A shell may have gaps between its marks, so its centre is a mean and needn't be a level. Weight in a distant band can pull a mark far out, and the centre too.", "The shares of the highest filled and the lowest empty state are means over any states that are degenerate with them. Those within 0.3 eV can differ, since a flatter band nearby can outweigh that state.", "The rest of the states lies in shells that aren't named, such as most elements' outer s, or in no orbital, as between the atoms. Most metals' empty p shells aren't projected on, so their neighbours' counts and shares take in part of that weight.", "The d shell of Lu is wide enough to take in part of the neighbours' states, so its weight in the filled states can be too high.", "r²SCAN puts Lu's filled 4f levels too high, so their centre is too shallow, and their share of the highest filled states can be too high.", "These states are calculated without spin–orbit coupling, which would split Lu 4f and Ta 5d.", "The remaining notes are on the crystal's structure and ground state.", "In a wide-gap oxide of Ti, V, Nb, Ta, Mo or W, the gap in r²SCAN is typically 0 to 15% below the measured edge of absorption, by our tests.", "With spin–orbit coupling a gap in r²SCAN is usually too narrow, so it needn't be nearer the real one than the gap without."], "structure": {"cell": {"a": 6.235, "b": 6.353, "c": 7.437, "alpha": 73.27, "beta": 89.65, "gamma": 82.18}, "sites": [["Lu", "2i", 0.2647, 0.4613, 0.3851], ["Lu", "2i", 0.2681, 0.4525, 0.8939], ["Lu", "2i", 0.4549, 0.9926, 0.7492], ["Ta", "1a", 0, 0, 0], ["Ta", "1b", 0, 0, 0.5], ["O", "2i", 0.0734, 0.6635, 0.1096], ["O", "2i", 0.0797, 0.6753, 0.5471], ["O", "2i", 0.095, 0.9513, 0.7629], ["O", "2i", 0.2939, 0.0684, 0.0204], ["O", "2i", 0.2944, 0.0735, 0.4465], ["O", "2i", 0.4448, 0.3457, 0.6659], ["O", "2i", 0.463, 0.3605, 0.1593]], "relaxed_in": "r²SCAN", "starting_structure": "a guess, made by putting other elements into another crystal's structure, and relaxing or resizing it with learned potentials"}, "values": {"filled_shells": {"Lu 5d": {"electrons_per_atom": 1.2, "centre_eV": -2.89, "lower_mark_eV": -4.6, "upper_mark_eV": -1.1}, "Lu 4f": {"electrons_per_atom": 14.0, "centre_eV": -1.92, "lower_mark_eV": -2.5, "upper_mark_eV": -1.3}, "Ta 5d": {"electrons_per_atom": 2.3, "centre_eV": -4.28, "lower_mark_eV": -5.6, "upper_mark_eV": -2.2}, "O 2p": {"electrons_per_atom": 4.9, "centre_eV": -2.46, "lower_mark_eV": -4.6, "upper_mark_eV": -0.7}}, "shares_within_0.3_eV_of_the_valence_band_top_percent": {"O 2p": 75, "Lu 4f": 20, "Lu 5d": 3, "Ta 5d": 1, "the rest": 2}, "shares_within_0.3_eV_of_the_conduction_band_bottom_percent": {"Ta 5d": 74, "O 2p": 15, "Lu 5d": 5, "the rest": 6}, "shares_of_the_highest_filled_state_percent": {"O 2p": 77, "Lu 4f": 19, "Lu 5d": 1, "the rest": 3}, "shares_of_the_lowest_empty_state_percent": {"Ta 5d": 78, "O 2p": 13, "Lu 5d": 5, "the rest": 4}}, "ground_state": {"method": "r²SCAN", "program": "our DFT code", "energy_above_hull_meV_per_atom": 8, "magnetic_order": "none"}, "run_times": {"this_property": ["Our DFT code, r²SCAN single point with density of states (22 atoms, 4×4×4 k-mesh, 648-point k-mesh for the density of states): 83 s on 16 vCPUs (AMD EPYC)."]}}